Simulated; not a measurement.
{"formula": "Pd3V4Te16", "space_group": "C2/m", "property": "magnetic ground state among collinear orders", "method": {"name": "r²SCAN+rVV10", "program": "dft", "known_error": "On metals of V to Ni other than oxides and halides in our tests, it told rightly whether a magnet has a net moment or is an antiferromagnet in 82 of 96, made strong magnets' net moments 14% too large on average, and gave moments to 13 of 22 that have no magnetic order. Its competing phases and elements may have used any of our builds. Put on one zero, their energies agreed within 0.13 meV per atom in nine of ten, but about one magnetic run in fifty ended in another state."}, "notes": ["The moments are spins alone, and a site's is that within a sphere whose radius is about 0.4 of its atom's shortest bond.", "A label such as Pd2 counts that element's sites, in the structure's order.", "The values with spin–orbit coupling rest on a further run, with no atom moved and the spins started along c. All the others leave it out.", "The polarisation is averaged over about 0.1 eV.", "Moments that are too large can reverse the polarisation's sign, as they do in iron.", "In our tests, without rVV10, r²SCAN made most magnetic metals' net moments too large, a few by over half. A weak moment can be several times too large, and even a large one may not be real."], "caution": "Some of these results are doubtful; see the notes after them.", "structure": {"cell": {"a": 20.961, "b": 3.793, "c": 17.522, "beta": 120.49}, "sites": [["Pd", "2a", 0, 0, 0], ["Pd", "4i", 0.1694, 0, 0.7003], ["V", "4i", 0.2919, 0, 0.4182], ["V", "4i", 0.4173, 0, 0.1504], ["Te", "4i", 0.0209, 0, 0.2645], ["Te", "4i", 0.1035, 0, 0.5218], ["Te", "4i", 0.1224, 0, 0.9856], ["Te", "4i", 0.1884, 0, 0.8665], ["Te", "4i", 0.2236, 0, 0.2477], ["Te", "4i", 0.305, 0, 0.5865], ["Te", "4i", 0.4302, 0, 0.3174], ["Te", "4i", 0.4603, 0, 0.8757]], "relaxed_in": "r²SCAN+rVV10", "starting_structure": "a guess, made by putting other elements into another crystal's structure, and relaxing or resizing it with learned potentials"}, "values": {"magnetic_order": "ferrimagnetic", "kind_of_order_is_decided_in_this_method": false, "net_moment_μB_per_formula_unit": 0.12, "magnetisation_T": 0.002, "site_moments_μB": {"Pd2": -0.04, "V1": 1.46, "V2": -1.4, "Te1": 0.05, "Te2": -0.14, "Te3": 0.09, "Te4": 0.1, "Te5": -0.09, "Te6": -0.11, "Te7": 0.05, "Te8": 0.04}, "spin_polarisation_at_fermi_level_percent": 11, "with_spin_orbit": {"sizes_of_spin_moments_μB": {"V": 1.45}, "net_spin_moment_μB_per_formula_unit": 0.22}, "without_it_on_the_same_k_points": {"sizes_of_spin_moments_μB": {"V": 1.43}, "net_spin_moment_μB_per_formula_unit": 0.25}, "list_of_orders": [{"order": "the ground state's order (spins opposed in none of the V1–V1 pairs at 3.80 Å, all of the V1–V2 pairs at 6.43 Å, none of the V2–V2 pairs at 6.55 Å and all of the V1–V2 pairs at 6.91 Å)", "energy_meV_per_magnetic_atom": -11.1}, {"order": "spins opposed in none of the V1–V1 pairs at 3.80 Å, all of the V1–V2 pairs at 6.43 Å, all of the V2–V2 pairs at 6.55 Å and all of the V1–V2 pairs at 6.91 Å", "energy_meV_per_magnetic_atom": -8.7}, {"order": "spins opposed in none of the V1–V1 pairs at 3.80 Å, all of the V1–V2 pairs at 6.43 Å, none of the V2–V2 pairs at 6.55 Å and none of the V1–V2 pairs at 6.91 Å", "energy_meV_per_magnetic_atom": -8.4}, {"order": "parallel spins", "energy_meV_per_magnetic_atom": 0}, {"order": "spins opposed in all of the V1–V1 pairs at 3.80 Å, none of the V1–V2 pairs at 6.43 Å, half of the V2–V2 pairs at 6.55 Å and all of the V1–V2 pairs at 6.91 Å", "energy_meV_per_magnetic_atom": 5.1}]}, "ground_state": {"method": "r²SCAN+rVV10", "program": "dft", "energy_above_hull_meV_per_atom": 86}, "notes_on_the_results": {"notes": ["Another order lies about as low in the rougher runs, and the net moment is small, so the kind of order isn't decided.", "By their coarse meshes of k-points, the list's energies can be several meV off.", "Spins are parallel out to 4.47 Å, and opposed in all of the V1–V2 pairs at 6.44 Å and in none of the V2–V2 pairs at 6.56 Å.", "This is the lowest state found from 23 collinear starts. The list's distances and energies, per V, are from rougher runs with fewer k-points, on the structure relaxed from parallel spins. With the two compared states relaxed and with the full k-points, this state lies 9.7 meV per V below parallel spins. The list leaves out further states, from −6.6 up."]}}